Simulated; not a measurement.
{"series": "The coherent twin boundary on (1 1 1) in L1₂ Al3Sc, by biaxial strain", "what_changes": "the biaxial strain", "about": "These values are gathered from the members' own records, and the series may have further members that aren't given here. A pair of members is compared in the methods that have both. The methods disagree on it if two put it in opposite orders, each by more than any stated margin, and it's otherwise too close to tell if one is within that margin. Signs are counted likewise. A percentage is null where the mean size is within the margin. Agreement between methods doesn't show that they're right.", "quantities": [{"quantity": "the fault's energy, in mJ/m²", "methods_and_checks": [{"for": ["−2% of biaxial strain", "+2% of biaxial strain"], "about": "r²SCAN relaxed a member in the DFT code, with plane waves and PAW, and any other functional is a single point on that structure, scaled to its own volume but for HSE06 and TASK. The strain lies in the fault's plane, and the crystal is free along the normal. Boundaries of this sort haven't been checked against measurements. The effect of strain or of carriers hasn't been checked against measurements."}, {"for": ["none"], "about": "r²SCAN relaxed a member in the DFT code, with plane waves and PAW, and any other functional is a single point on that structure, scaled to its own volume but for HSE06 and TASK. Boundaries of this sort haven't been checked against measurements."}], "members": [{"member": "−2% of biaxial strain", "r2SCAN": 107.0, "PBEsol": 110.0, "RPBE": 95.3, "LDA": 121.0}, {"member": "none", "r2SCAN": 72.7, "PBEsol": 80.2, "RPBE": 64.5, "LDA": 90.4}, {"member": "+2% of biaxial strain", "r2SCAN": 32.0, "PBEsol": 46.2, "RPBE": 28.6, "LDA": 56.4}], "agreement": {"margin": 2.0, "all methods": {"on_each_member's_sign": {"agree": 3, "disagree": 0}, "on_each_pair's_order": {"agree": 3, "disagree": 0}}, "PBEsol against r2SCAN": {"on_each_member's_sign": {"agree": 3, "disagree": 0}, "on_each_pair's_order": {"agree": 3, "disagree": 0}, "mean_difference": 8.23, "mean_absolute_difference_as_percent_of_the_mean_size": 11.7, "mean_absolute_difference_in_changes_between_members_as_percent_of_their_mean_size": 14.9}, "RPBE against r2SCAN": {"on_each_member's_sign": {"agree": 3, "disagree": 0}, "on_each_pair's_order": {"agree": 3, "disagree": 0}, "mean_difference": -7.77, "mean_absolute_difference_as_percent_of_the_mean_size": 11.0, "mean_absolute_difference_in_changes_between_members_as_percent_of_their_mean_size": 11.1}, "LDA against r2SCAN": {"on_each_member's_sign": {"agree": 3, "disagree": 0}, "on_each_pair's_order": {"agree": 3, "disagree": 0}, "mean_difference": 18.7, "mean_absolute_difference_as_percent_of_the_mean_size": 26.5, "mean_absolute_difference_in_changes_between_members_as_percent_of_their_mean_size": 13.9}}}]}